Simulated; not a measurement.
{"formula": "Ti8PtAg3", "space_group": "P4/mmm", "property": "plasma frequency and Fermi velocity", "method": {"name": "r²SCAN", "program": "The DFT code and BoltzTraP2 26.3.1", "known_error": "In our tests on 28 metals, its plasma frequencies missed the measured ones by 13% in the median and were mostly too high, most of all in the magnets Fe and FeSn, at 1.7 and 2.6 times the measured."}, "notes": ["BoltzTraP2 interpolated the bands from 288 irreducible k-points. The sums over the Fermi surface are at 300 K, without spin–orbit coupling. The plasma frequency is Drude's, unscreened. All electrons are taken to have one mean free path λ, which isn't calculated. Correlations that make electrons heavier are left out."], "structure": {"cell": {"a": 2.994, "c": 22.576}, "sites": [["Ti", "2g", 0, 0, 0.1566], ["Ti", "2g", 0, 0, 0.3316], ["Ti", "2h", 0.5, 0.5, 0.0761], ["Ti", "2h", 0.5, 0.5, 0.4125], ["Pt", "1a", 0, 0, 0], ["Ag", "1b", 0, 0, 0.5], ["Ag", "2h", 0.5, 0.5, 0.2434]], "relaxed_in": "r²SCAN", "starting_structure": "a guess, made by putting other elements into a structure that a learned potential had relaxed, and scaling its cell"}, "values": {"plasma_frequency_eV": 3.41, "rms_fermi_velocity_1e5_m_per_s": 3.81, "resistivity_times_mean_free_path_1e-16_ohm_m2": 17.2, "lowest_plasma_frequency_eV": 2.6, "highest_plasma_frequency_eV": 3.76, "resistivity_times_mean_free_path_along_best_axis_1e-16_ohm_m2": 14.6, "resistivity_times_mean_free_path_along_worst_axis_1e-16_ohm_m2": 27.0}, "ground_state": {"method": "r²SCAN", "program": "dft", "energy_above_hull_meV_per_atom": 56, "magnetic_order": "none"}, "notes_on_the_results": {"notes": ["The plasma frequency is 3.76 eV in the ab plane and 2.60 along c, with a root mean square of 3.41. On their own k-mesh, these sums have 0.52 states per eV and atom at the Fermi level.", "The resistivity times λ is 14.6 × 10⁻¹⁶ Ω m² in the ab plane and 27.0 along c, with a harmonic mean of 17.2."]}, "run_times": {"this_property": ["r²SCAN single point with band energies (12 atoms, 242 k-points, bands at 63 k-points): 32 s on 4 vCPUs (Intel Xeon).", "r²SCAN single point with band energies, 4 runs (12 atoms, 242 k-points): from 10 s (bands at 120 k-points) to 38 s (bands at 320 k-points) on 16 vCPUs, summing to 85 s.", "BoltzTraP2, band interpolation and Boltzmann transport, 3 runs (12 atoms): from 5 s (9 bands, 63 irreducible k-points) to 7 s (8 bands, 288 irreducible k-points) on 4 vCPUs (AMD EPYC), summing to 17 s.", "Together these used 26 vCPU-minutes."]}}